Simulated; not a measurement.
{"formula": "Mn2Al9", "space_group": "P2_1/c", "property": "magnetic ground state among collinear orders", "method": {"name": "r²SCAN", "program": "dft", "known_error": "On metals of V to Ni other than oxides and halides in our tests, it told rightly whether a magnet has a net moment or is an antiferromagnet in 82 of 96, made strong magnets' net moments 14% too large on average, and gave moments to 13 of 22 that have no magnetic order. Its competing phases and elements may have used one too. Put on one zero, their energies agreed within 0.13 meV per atom in nine of ten, but about one magnetic run in fifty ended in another state."}, "notes": ["The moments are spins alone, and a site's is that within a sphere whose radius is about 0.4 of its atom's shortest bond.", "A label such as Al1 counts that element's sites, in the structure's order.", "r²SCAN can give a metal moments that are too large, or that the real one lacks, and can choose the wrong order."], "caution": "Some of these results are doubtful; see the notes after them.", "values": {"magnetic_order": "antiferromagnetic", "kind_of_order_is_decided_in_this_method": true, "net_moment_μB_per_formula_unit": 0.0, "site_moments_μB": {"Mn": [2.04, -2.04], "Al1": [0.05, -0.05]}, "list_of_orders": [{"order": "the ground state's order (spins opposed in none of the Mn–Mn pairs at 3.47 Å, all at 4.60 Å, none at 4.78 Å and none at 6.71 Å)", "energy_meV_per_magnetic_atom": -28}, {"order": "spins opposed in none of the Mn–Mn pairs at 3.47 Å, half at 4.60 Å, none at 4.78 Å and all at 6.71 Å", "energy_meV_per_magnetic_atom": -17.4}, {"order": "spins opposed in none of the Mn–Mn pairs at 3.47 Å, half at 4.60 Å, none at 4.78 Å and none at 6.71 Å", "energy_meV_per_magnetic_atom": -11.6}, {"order": "spins opposed in all of the Mn–Mn pairs at 3.47 Å, half at 4.60 Å, none at 4.78 Å and none at 6.71 Å", "energy_meV_per_magnetic_atom": -5.6}, {"order": "parallel spins", "energy_meV_per_magnetic_atom": 0}]}, "structure": {"cell": {"a": 6.347, "b": 6.541, "c": 8.338, "beta": 101.89}, "sites": [["Mn", "4e", 0.2881, 0.1106, 0.8746], ["Al", "2a", 0, 0, 0], ["Al", "4e", 0.0662, 0.6977, 0.2227], ["Al", "4e", 0.2145, 0.1123, 0.5633], ["Al", "4e", 0.3626, 0.7459, 0.4909], ["Al", "4e", 0.3925, 0.0568, 0.2327]], "relaxed_in": "r²SCAN", "starting_structure": "a guess, made by putting other elements into another crystal's structure, and relaxing or resizing it with learned potentials"}, "ground_state": {"method": "r²SCAN", "program": "dft", "energy_above_hull_meV_per_atom": 97}, "notes_on_the_results": {"notes": ["By their coarse meshes of k-points, the list's energies can be several meV off.", "The crystal's relaxation moved far from the starting structure.", "Spins are parallel out to 3.37 Å, and opposed in all of the Mn–Mn pairs at 4.55 Å and in none at 4.80 Å. The spins form alternating (120) layers, 1.4 Å apart.", "This is the lowest state found from 26 collinear starts. The list's distances and energies, per Mn, are from rougher runs with fewer k-points, on the structure relaxed from parallel spins. With the two compared states relaxed and with the full k-points, this state lies 49 meV per Mn below parallel spins. The list leaves out further states, from −3.8 up."]}}